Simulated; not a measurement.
{"formula": "FrPd2Sb", "space_group": "Pmmn", "property": "orbital make-up of the electronic states", "method": {"name": "r²SCAN+rVV10, with Löwdin's projections of the states", "program": "our DFT code", "known_error": "In our tests on 61 crystals, our DFT code and VASP agreed within 0.05 eV on a centre and 1 point on a share nine times in ten, but another choice of orbitals often changes a share by 10 to 60% of itself, and typically moves a centre by 0.1 eV, or by 0.3 for an early metal's d and 0.7 for a metal's p."}, "notes": ["Our DFT code projects the states on free atoms' orbitals, made orthogonal by Löwdin's method, and our own script averages over energy, so counts and shares are approximate.", "A shell's centre is the mean energy of the middle 80% of its filled states, over all its element's atoms, and its marks are the means around their 10% and 90% points. Its count includes its share of the bonds, so a formally empty shell has one too.", "Energies are from the Fermi level, and states are counted down to −12 eV, or −17 for Sb 5s and Sb 5p. A shell may have gaps between its marks, so its centre is a mean and needn't be a level. Weight in a distant band can pull a mark far out, and the centre too.", "Densities of states are of both spins, and are converged to about 5%, except beside narrow peaks and in dips. Those at the Fermi level are averaged over about 0.1 eV, so beside a steep edge they take in its tail.", "The empty d shell of Fr isn't projected on, though those of Ca, Sr and Ba are. So the other atoms' figures take in part of that weight, and can read up to about a fifth higher than they would beside one of those three.", "The rest of the states lies in shells that aren't named, such as most elements' outer s, or in no orbital, as between the atoms. Most metals' empty p shells aren't projected on, so their neighbours' counts and shares take in part of that weight.", "These states are calculated without spin–orbit coupling, which would split Sb 5p.", "The remaining notes are on the crystal's structure and ground state.", "Nearly all the compounds of Fr from which the hull is built are copies of like elements' compounds, so a missing competing phase is likelier than usual."], "structure": {"origin_choice": 2, "cell": {"a": 4.583, "b": 7.346, "c": 6.994}, "sites": [["Fr", "2a", 0.25, 0.25, 0.1107], ["Pd", "4e", 0.25, 0.0625, 0.5899], ["Sb", "2b", 0.25, 0.75, 0.3998]], "relaxed_in": "r²SCAN+rVV10", "starting_structure": "a guess, made by putting other elements into another crystal's structure, with its cell estimated from like compounds, by learned potentials and a fit to DFT's volumes"}, "values": {"filled_shells": {"Pd 4d": {"electrons_per_atom": 9.4, "centre_eV": -2.85, "lower_mark_eV": -4.7, "upper_mark_eV": -1.6}, "Sb 5s": {"electrons_per_atom": 1.6, "centre_eV": -9.95, "lower_mark_eV": -10.7, "upper_mark_eV": -4.8}, "Sb 5p": {"electrons_per_atom": 3.6, "centre_eV": -3.23, "lower_mark_eV": -5.4, "upper_mark_eV": -0.7}}, "states_at_the_fermi_level_per_eV_per_atom": 0.42, "mean_states_per_eV_per_atom_in_ranges_from_the_fermi_level": {"−1.5 to 0 eV": 0.44, "−0.3 to 0 eV": 0.28, "0 to 0.3 eV": 0.49, "0 to 1.5 eV": 0.32}, "shares_at_the_fermi_level_percent": {"Sb 5p": 45, "Pd 4d": 38, "Sb 5s": 2, "the rest": 14}, "states_at_the_fermi_level_per_eV_per_atom_of_its_element": {"Pd 4d": 0.32, "Sb 5s": 0.037, "Sb 5p": 0.77}}, "ground_state": {"method": "r²SCAN+rVV10", "program": "our DFT code", "energy_above_hull_meV_per_atom": 0, "magnetic_order": "none"}, "notes_on_the_results": {"notes": ["Within 1.5 eV of the Fermi level the density of states, per eV and atom and averaged over about 0.1 eV, is highest (0.74) at −1.45 eV. Within 1.5 eV of the Fermi level it is lowest (0.21) at −0.30 eV."]}, "run_times": {"this_property": ["Our DFT code, r²SCAN+rVV10 single point with density of states (8 atoms, 200 k-points, 1,260-point k-mesh for the density of states): 37 s on 16 vCPUs (AMD EPYC)."]}}